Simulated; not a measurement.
{"material": "F-43m TaRuSb(110) on F-43m SiGe(110)", "family": "junctions of semiconductors and insulators", "design": {"substrate": "SiGe", "film": "TaRuSb", "fit": 1}, "method": "One abrupt interface between two stoichiometric slabs in vacuum, at 0 K, with the film strained to the substrate. Indices are on the axes of each space group's standard setting. Each crystal was relaxed beforehand in r²SCAN+rVV10 in VASP. The learned potential PET-MAD ranked its faces and endings, and with D3 chose the arrangement, and but for magnetic metals and some other magnets set the film's thinning and inner displacements and each slab's far face, which DFT holds as they are. r²SCAN+rVV10 in our DFT code (PAW, 480 eV, dipole correction) relaxed up to 6 Å on each side of the interface, and the same atoms of each slab alone, for up to three pairs of endings. The values are those of the pair with the highest work of separation less the cost of its two cuts, which is the potential's less what the bare slabs gain in DFT. Band edges are those of the unstrained bulk crystals in HSE06, plus any spin–orbit shift from r²SCAN in VASP, lined up by the atoms' potentials in each slab's middle, and followed to the interface along any field there.", "check_against_measurements": {"summary": "The valence offsets were compared with published measurements on 103 pairs, whatever face was measured, and the conduction offsets on 40, many of them derived from measured gaps. They were 0.91 and 0.93 eV off (root mean square). Half of the valence offsets were within 0.38 eV, but 19 missed by over 1 eV, and the worst by 3.9 eV. Sorted afterwards, those with a face that is said to be made neutral by a partly filled plane, or with a warning of a field, did no better than predicting no change, and those with a gap of over 6 eV were about 1.2 eV off. The work and the dipole are unchecked. About a fifth of the library was added after this comparison: most of its magnets, ordered alloys and semimetals, every crystal of over 24 atoms, and those with Pr, Nd or a noble gas.", "properties": {"valence offset": {"bar": "missed, with a mean error in a change of 0.92 eV, against a bar of 0.35 and 1.76 for predicting no change", "least_change_taken_as_resolved": "0.95 eV"}, "conduction offset": {"bar": "missed, with a mean error in a change of 0.70 eV, against a bar of 0.35 and 1.42 for predicting no change", "least_change_taken_as_resolved": "0.95 eV"}}}, "known_limit": "Our DFT code often warns that a k-mesh, which is shifted off Γ, lacks the crystal's symmetry. For 107 bulk crystals with that warning, the HSE06 gaps were within 0.1 eV of VASP's. Its effect on the slabs is untested.", "warnings": ["Nothing tests how far the two crystals would react in time, or whether this interface could be grown. Other faces, endings or oxygen contents can give very different values."], "caution": "Some of these results are doubtful; see the notes after them.", "substrate": {"formula": "SiGe", "space_group": "F-43m", "lattice_lengths_A": [5.53, 5.53, 5.53], "face": "(110)", "cells_in_the_ending": 1, "outer_planes_before_relaxing": "SiGe, SiGe at 2.0 Å", "on_the_relaxed_bare_face": "each element's outermost atom lies at a depth of 0.0 Å for Ge and 0.8 Å for Si", "hse06_gap_eV": 1.01, "r2scan_rvv10_gap_without_spin_orbit_coupling_eV": 0.72, "spin_orbit_coupling_included": true, "bare_ionisation_energy_eV": 5.16, "bare_electron_affinity_eV": 4.15}, "film": {"formula": "TaRuSb", "space_group": "F-43m", "lattice_lengths_A": [6.141, 6.141, 6.141], "face": "(110)", "cells_in_the_ending": 1, "outer_planes_before_relaxing": "TaRuSb, TaRuSb at 2.2 Å", "on_the_relaxed_bare_face": "each element's outermost atom lies at a depth of 0.0 Å for Sb, 0.3 Å for Ru and 0.3 Å for Ta", "note": "The lattice lengths are the unstrained crystal's, and the bare levels the strained film's.", "hse06_gap_eV": 1.25, "r2scan_rvv10_gap_without_spin_orbit_coupling_eV": 0.86, "spin_orbit_coupling_included": true, "bare_ionisation_energy_eV": 4.9, "bare_electron_affinity_eV": 3.65}, "fit": "3 cells of TaRuSb(110) on 4 of SiGe(110), with [1-1-2] along [1-10], in 86.5 Å² and 203 atoms; the film is strained by +4.0% and +4.0% in the plane and −4.0% along its normal", "values": {"valence_offset_eV": -0.66, "conduction_offset_eV": -0.42, "work_of_separation_J_per_m2": 2.51, "shortest_distance_across_A": 2.46, "interface_dipole_eV": -0.92, "alignment": "staggered (type II), with the lower conduction edge in TaRuSb and the higher valence edge in SiGe"}, "standard_errors": {}, "definitions": {"valence_offset_eV": "The film's valence edge less the substrate's.", "conduction_offset_eV": "The film's conduction edge less the substrate's.", "work_of_separation_J_per_m2": "The energy to part the interface into two relaxed slabs, with the film still strained.", "shortest_distance_across_A": "The shortest distance between an atom of the substrate and one of the film.", "interface_dipole_eV": "How far joining raises the film's levels against the substrate's, from where a common vacuum level puts them."}, "search": ["the learned potential PET-MAD, with D3's dispersion, relaxed 32 placings, and has a work of separation of 2.59 J/m² for this one", "SiGe ends, before relaxing and in one cell of its face, in SiGe, SiGe at 2.0 Å", "TaRuSb ends, before relaxing and in one cell of its face, in TaRuSb, TaRuSb at 2.2 Å", "the far face of SiGe, away from the interface, is capped with hydrogen, which the count of atoms includes"], "other_endings": [], "bonding": "shortest distance across 2.46 Å (Ru–Si, the film's atom first); contacts within 1.17 times their covalent radii and 0.7 Å of both atoms' shortest: Ru–Si 4.6 per nm² at 2.46–2.79 Å, Ta–Si 3.5 per nm² at 2.51–2.67 Å, Ta–Ge 4.6 per nm² at 2.61–2.82 Å, Ru–Ge 3.5 per nm² at 2.64–2.79 Å, Sb–Si 2.3 per nm² at 2.66–2.68 Å, Sb–Ge 2.3 per nm² at 2.82–3.02 Å", "structure": {"cell_A": [[7.821, 0.0, 0.0], [0.0, 11.061, 0.0], [0.0, 0.0, 60.48]], "symbols": "Ge Si Ge Si Ge Si Ge Si Ge Si Ge Si Ge Si Ge Si Ge Si Ge Si Ge Si Ge Si H H Ge Si Ge Si Ge Si Ge Si Ge Si Ge Si Ge Si Ge Si Ge Si Ge Si Ge Si Ge Si H H Ge Si Ge Si Ge Si Ge Si Ge Si Ge Si Ge Si Ge Si Ge Si Ge Si Ge Si Ge Si H H Ge Si Ge Si Ge Si Ge Si Ge Si Ge Si Ge Si Ge Si Ge Si Ge Si Ge Si Ge Si H H Ta Ru Sb Ta Ru Sb Ta Ru Sb Ta Ru Sb Ta Ru Sb Ta Ru Sb Ta Ru Sb Ta Ru Sb Ta Ru Sb Ta Ru Sb Ta Ru Sb Ta Ru Sb Ta Ru Sb Ta Ru Sb Ta Ru Sb Ta Ru Sb Ta Ru Sb Ta Ru Sb Ta Ru Sb Ta Ru Sb Ta Ru Sb Ta Ru Sb Ta Ru Sb Ta Ru Sb Ta Ru Sb Ta Ru Sb Ta Ru Sb Ta Ru Sb Ta Ru Sb Ta Ru Sb Ta Ru Sb Ta Ru Sb Ta Ru Sb", "substrate_atoms": 104, "positions_from_the_learned_potential_A": [[1.96, 2.75, 8.65], [3.92, 1.4, 8.64], [0.01, 0.0, 10.57], [1.96, 4.15, 10.57], [1.96, 2.77, 12.53], [0.0, 1.38, 12.52], [0.0, 0.0, 14.48], [1.96, 4.15, 14.48], [1.96, 2.77, 16.44], [0.0, 1.38, 16.44], [0.0, 5.53, 18.39], [1.96, 4.15, 18.39], [1.96, 2.77, 20.35], [0.0, 1.38, 20.35], [0.0, 0.0, 22.3], [1.96, 4.15, 22.3], [1.96, 2.77, 24.26], [0.0, 1.38, 24.26], [0.03, 11.05, 26.26], [1.95, 4.15, 26.19], [1.98, 2.83, 28.17], [0.06, 1.4, 28.22], [0.2, 0.82, 30.55], [2.14, 4.18, 30.21], [1.96, 3.64, 7.4], [3.92, 0.52, 7.43], [1.96, 8.28, 8.65], [3.92, 6.93, 8.64], [0.01, 5.53, 10.57], [1.96, 9.68, 10.57], [1.96, 8.3, 12.53], [0.0, 6.91, 12.52], [0.0, 5.53, 14.48], [1.96, 9.68, 14.48], [1.96, 8.3, 16.44], [0.0, 6.91, 16.44], [0.0, 11.06, 18.39], [1.96, 9.68, 18.39], [1.96, 8.3, 20.35], [0.0, 6.91, 20.35], [0.0, 5.53, 22.3], [1.96, 9.68, 22.3], [1.96, 8.3, 24.26], [0.0, 6.91, 24.26], [0.01, 5.55, 26.21], [1.95, 9.63, 26.25], [1.9, 8.34, 28.28], [7.79, 6.94, 28.16], [0.06, 5.4, 29.95], [1.82, 9.98, 30.14], [1.96, 9.17, 7.4], [3.92, 6.05, 7.43], [5.87, 2.75, 8.65], [0.01, 1.4, 8.64], [3.92, 0.0, 10.57], [5.87, 4.15, 10.57], [5.87, 2.77, 12.53], [3.91, 1.38, 12.52], [3.91, 0.0, 14.48], [5.87, 4.15, 14.48], [5.87, 2.77, 16.44], [3.91, 1.38, 16.44], [3.91, 5.53, 18.39], [5.87, 4.15, 18.39], [5.87, 2.77, 20.35], [3.91, 1.38, 20.35], [3.91, 0.0, 22.3], [5.87, 4.15, 22.3], [5.87, 2.77, 24.26], [3.91, 1.38, 24.26], [3.9, 11.02, 26.18], [5.86, 4.18, 26.19], [5.91, 2.69, 28.02], [3.91, 1.41, 28.07], [4.06, 10.89, 29.88], [5.99, 3.8, 30.1], [5.87, 3.64, 7.4], [0.01, 0.52, 7.43], [5.87, 8.28, 8.65], [0.01, 6.93, 8.64], [3.92, 5.53, 10.57], [5.87, 9.68, 10.57], [5.87, 8.3, 12.53], [3.91, 6.91, 12.52], [3.91, 5.53, 14.48], [5.87, 9.68, 14.48], [5.87, 8.3, 16.44], [3.91, 6.91, 16.44], [3.91, 11.06, 18.39], [5.87, 9.68, 18.39], [5.87, 8.3, 20.35], [3.91, 6.91, 20.35], [3.91, 5.53, 22.3], [5.87, 9.68, 22.3], [5.87, 8.3, 24.26], [3.91, 6.91, 24.26], [3.88, 5.53, 26.19], [5.87, 9.68, 26.25], [5.78, 8.23, 28.19], [3.85, 6.86, 28.17], [4.18, 5.46, 30.09], [5.5, 9.04, 30.43], [5.87, 9.17, 7.4], [0.01, 6.05, 7.43], [6.21, 10.57, 52.82], [3.72, 9.56, 52.81], [1.08, 8.67, 53.08], [2.37, 10.52, 50.96], [7.52, 9.65, 50.9], [7.66, 1.25, 50.82], [6.24, 10.55, 48.78], [3.64, 9.62, 48.8], [1.1, 8.65, 48.84], [2.34, 10.54, 46.74], [7.55, 9.62, 46.74], [7.62, 1.28, 46.73], [6.25, 10.54, 44.65], [3.64, 9.62, 44.65], [1.1, 8.65, 44.65], [2.34, 10.54, 42.57], [7.55, 9.62, 42.57], [7.62, 1.28, 42.56], [6.25, 10.54, 40.48], [3.64, 9.62, 40.48], [1.1, 8.65, 40.48], [2.34, 10.54, 38.4], [7.55, 9.62, 38.4], [7.62, 1.28, 38.39], [6.25, 10.52, 36.32], [3.65, 9.62, 36.3], [1.11, 8.67, 36.33], [2.36, 10.49, 34.19], [7.56, 9.62, 34.21], [7.63, 1.25, 34.3], [6.22, 10.67, 32.18], [3.58, 9.52, 32.09], [0.99, 8.56, 32.13], [0.99, 3.19, 52.82], [6.33, 2.19, 52.81], [3.68, 1.29, 53.08], [4.98, 3.15, 50.96], [2.3, 2.27, 50.9], [2.44, 4.94, 50.82], [1.03, 3.17, 48.78], [6.25, 2.25, 48.8], [3.71, 1.28, 48.84], [4.95, 3.17, 46.74], [2.34, 2.25, 46.74], [2.41, 4.96, 46.73], [1.04, 3.17, 44.65], [6.25, 2.25, 44.65], [3.71, 1.28, 44.65], [4.95, 3.17, 42.57], [2.34, 2.25, 42.57], [2.41, 4.96, 42.56], [1.04, 3.17, 40.48], [6.25, 2.25, 40.48], [3.71, 1.28, 40.48], [4.95, 3.17, 38.4], [2.34, 2.25, 38.4], [2.41, 4.96, 38.39], [1.05, 3.15, 36.33], [6.25, 2.25, 36.32], [3.72, 1.25, 36.33], [4.97, 3.12, 34.25], [2.34, 2.19, 34.25], [2.43, 4.91, 34.27], [1.05, 3.0, 32.21], [6.35, 2.31, 32.15], [3.73, 1.38, 32.11], [3.6, 6.88, 52.82], [1.11, 5.88, 52.81], [6.29, 4.98, 53.08], [7.58, 6.83, 50.96], [4.91, 5.96, 50.9], [5.05, 8.63, 50.82], [3.63, 6.86, 48.78], [1.03, 5.93, 48.8], [6.32, 4.97, 48.84], [7.55, 6.85, 46.74], [4.94, 5.93, 46.74], [5.01, 8.65, 46.73], [3.64, 6.85, 44.65], [1.03, 5.93, 44.65], [6.32, 4.96, 44.65], [7.55, 6.85, 42.57], [4.94, 5.93, 42.57], [5.01, 8.65, 42.56], [3.64, 6.85, 40.48], [1.03, 5.93, 40.48], [6.32, 4.96, 40.48], [7.55, 6.85, 38.4], [4.94, 5.93, 38.4], [5.01, 8.65, 38.39], [3.65, 6.86, 36.32], [1.04, 5.94, 36.32], [6.32, 4.97, 36.32], [7.63, 6.88, 34.29], [4.9, 5.97, 34.25], [5.02, 8.67, 34.22], [3.54, 6.89, 32.24], [1.12, 5.9, 32.24], [6.48, 4.95, 32.51]], "relaxed_positions_A": [[1.96, 2.75, 8.65], [3.92, 1.4, 8.64], [0.01, 0.0, 10.57], [1.96, 4.15, 10.57], [1.96, 2.77, 12.53], [0.0, 1.38, 12.52], [0.0, 0.0, 14.48], [1.96, 4.15, 14.48], [1.96, 2.77, 16.44], [0.0, 1.38, 16.44], [0.0, 5.53, 18.39], [1.96, 4.15, 18.39], [1.96, 2.77, 20.35], [0.0, 1.38, 20.35], [0.0, 0.0, 22.3], [1.96, 4.15, 22.3], [1.96, 2.77, 24.26], [0.0, 1.38, 24.26], [0.0, 11.03, 26.23], [1.96, 4.17, 26.18], [1.99, 2.74, 28.09], [0.04, 1.39, 28.17], [0.36, 0.79, 30.46], [2.01, 4.09, 30.07], [1.96, 3.64, 7.4], [3.92, 0.52, 7.43], [1.96, 8.28, 8.65], [3.92, 6.93, 8.64], [0.01, 5.53, 10.57], [1.96, 9.68, 10.57], [1.96, 8.3, 12.53], [0.0, 6.91, 12.52], [0.0, 5.53, 14.48], [1.96, 9.68, 14.48], [1.96, 8.3, 16.44], [0.0, 6.91, 16.44], [0.0, 11.06, 18.39], [1.96, 9.68, 18.39], [1.96, 8.3, 20.35], [0.0, 6.91, 20.35], [0.0, 5.53, 22.3], [1.96, 9.68, 22.3], [1.96, 8.3, 24.26], [0.0, 6.91, 24.26], [-0.0, 5.58, 26.26], [1.95, 9.64, 26.23], [1.92, 8.42, 28.31], [7.73, 7.08, 28.18], [-0.02, 5.41, 29.85], [2.18, 10.12, 30.13], [1.96, 9.17, 7.4], [3.92, 6.05, 7.43], [5.87, 2.75, 8.65], [0.01, 1.4, 8.64], [3.92, 0.0, 10.57], [5.87, 4.15, 10.57], [5.87, 2.77, 12.53], [3.91, 1.38, 12.52], [3.91, 0.0, 14.48], [5.87, 4.15, 14.48], [5.87, 2.77, 16.44], [3.91, 1.38, 16.44], [3.91, 5.53, 18.39], [5.87, 4.15, 18.39], [5.87, 2.77, 20.35], [3.91, 1.38, 20.35], [3.91, 0.0, 22.3], [5.87, 4.15, 22.3], [5.87, 2.77, 24.26], [3.91, 1.38, 24.26], [3.88, 11.04, 26.18], [5.85, 4.18, 26.2], [5.86, 2.64, 28.01], [3.93, 1.23, 28.2], [4.88, 10.64, 29.84], [5.91, 3.79, 30.08], [5.87, 3.64, 7.4], [0.01, 0.52, 7.43], [5.87, 8.28, 8.65], [0.01, 6.93, 8.64], [3.92, 5.53, 10.57], [5.87, 9.68, 10.57], [5.87, 8.3, 12.53], [3.91, 6.91, 12.52], [3.91, 5.53, 14.48], [5.87, 9.68, 14.48], [5.87, 8.3, 16.44], [3.91, 6.91, 16.44], [3.91, 11.06, 18.39], [5.87, 9.68, 18.39], [5.87, 8.3, 20.35], [3.91, 6.91, 20.35], [3.91, 5.53, 22.3], [5.87, 9.68, 22.3], [5.87, 8.3, 24.26], [3.91, 6.91, 24.26], [3.88, 5.55, 26.2], [5.83, 9.68, 26.24], [5.67, 8.34, 28.27], [3.81, 6.86, 28.19], [4.02, 5.42, 30.11], [5.55, 8.38, 30.81], [5.87, 9.17, 7.4], [0.01, 6.05, 7.43], [6.39, 10.54, 52.78], [3.9, 9.54, 52.77], [1.26, 8.64, 53.04], [2.55, 10.5, 50.91], [7.7, 9.62, 50.86], [7.84, 1.23, 50.78], [6.42, 10.52, 48.74], [3.82, 9.6, 48.75], [1.28, 8.63, 48.79], [2.52, 10.52, 46.7], [7.73, 9.6, 46.69], [7.8, 1.25, 46.69], [6.43, 10.52, 44.61], [3.82, 9.6, 44.61], [1.28, 8.63, 44.61], [2.52, 10.52, 42.53], [7.73, 9.6, 42.52], [7.8, 1.25, 42.52], [6.43, 10.52, 40.44], [3.82, 9.6, 40.44], [1.28, 8.63, 40.44], [2.52, 10.52, 38.36], [7.73, 9.6, 38.35], [7.8, 1.25, 38.35], [6.43, 10.5, 36.27], [3.83, 9.59, 36.26], [1.29, 8.64, 36.27], [2.51, 10.51, 34.14], [7.74, 9.58, 34.17], [7.77, 1.21, 34.23], [6.46, 10.52, 32.01], [3.72, 9.66, 31.99], [1.13, 8.55, 32.0], [1.17, 3.17, 52.78], [6.51, 2.16, 52.77], [3.87, 1.27, 53.04], [5.16, 3.12, 50.91], [2.48, 2.25, 50.86], [2.62, 4.91, 50.78], [1.21, 3.15, 48.74], [6.43, 2.22, 48.75], [3.89, 1.26, 48.79], [5.13, 3.14, 46.7], [2.52, 2.22, 46.69], [2.59, 4.94, 46.69], [1.22, 3.14, 44.61], [6.43, 2.22, 44.61], [3.89, 1.25, 44.61], [5.13, 3.14, 42.53], [2.52, 2.22, 42.52], [2.59, 4.94, 42.52], [1.22, 3.14, 40.44], [6.43, 2.22, 40.44], [3.89, 1.25, 40.44], [5.13, 3.14, 38.36], [2.52, 2.22, 38.35], [2.59, 4.94, 38.35], [1.21, 3.14, 36.27], [6.42, 2.22, 36.28], [3.9, 1.23, 36.29], [5.12, 3.1, 34.18], [2.52, 2.18, 34.24], [2.61, 4.9, 34.18], [1.22, 2.89, 32.13], [6.5, 2.3, 32.1], [3.86, 1.39, 32.03], [3.78, 6.86, 52.78], [1.29, 5.85, 52.77], [6.47, 4.96, 53.04], [7.76, 6.81, 50.91], [5.09, 5.93, 50.86], [5.23, 8.6, 50.78], [3.82, 6.84, 48.74], [1.21, 5.91, 48.75], [6.5, 4.94, 48.79], [7.73, 6.83, 46.7], [5.13, 5.91, 46.69], [5.2, 8.63, 46.69], [3.82, 6.83, 44.61], [1.22, 5.91, 44.61], [6.5, 4.94, 44.61], [7.73, 6.83, 42.53], [5.13, 5.91, 42.52], [5.2, 8.63, 42.52], [3.82, 6.83, 40.44], [1.22, 5.91, 40.44], [6.5, 4.94, 40.44], [7.73, 6.83, 38.36], [5.13, 5.91, 38.35], [5.2, 8.63, 38.35], [3.83, 6.84, 36.26], [1.24, 5.93, 36.26], [6.51, 4.95, 36.27], [7.83, 6.87, 34.18], [5.14, 5.95, 34.16], [5.17, 8.7, 34.15], [3.75, 6.96, 32.19], [1.3, 5.85, 32.12], [6.69, 4.9, 32.39]], "largest_force_eV_per_A": 0.079}, "notes_on_the_results": {"warnings": ["Alone, the slab of SiGe has states deep in its gap, as a face that isn't fully reconstructed does. Its bare levels, the dipole and the work may therefore be far from a real surface's, and so may the line-up where the crystals hardly bond.", "The slab of TaRuSb carries a field, by which its levels are put 0.14 eV lower at the interface than in its middle. The values are less sure for that.", "Alone, the slab of TaRuSb has states deep in its gap, as a face that isn't fully reconstructed does. Its bare levels, the dipole and the work may therefore be far from a real surface's, and so may the line-up where the crystals hardly bond.", "The joined cell has next to no gap in r²SCAN, so the offsets depend on how the states there are filled.", "The joined cell has rearranged, moving an atom of Si in SiGe by 1.5 Å, and another search could end elsewhere."]}, "run_times": ["structure search with the learned potential PET-MAD and D3 (203 atoms): 432 s on 16 vCPUs (AMD EPYC).", "r²SCAN+rVV10 potentials and edges of a bulk crystal in our DFT code, 2 runs (2 to 3 atoms): 3 to 5 s each on 16 vCPUs (AMD EPYC).", "HSE06 band edges of a bulk crystal in our DFT code, 2 runs (2 to 3 atoms): 4 to 8 s each on 16 vCPUs (AMD EPYC).", "r²SCAN+rVV10 relaxation of a slab in our DFT code, 3 runs (99 to 203 atoms): 60 to 2,670 s each on 16 vCPUs (AMD EPYC, Intel Xeon).", "r²SCAN+rVV10 single point of a slab in our DFT code, 3 runs (99 to 203 atoms): 130 to 449 s each on 16 vCPUs (AMD EPYC, Intel Xeon)."]}